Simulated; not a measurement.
{"series": "Adsorption of the hydrogen halides on fluorinated monoclinic ZrO₂(-111), with 18.0 F per nm², beyond DFT", "what_changes": "the halogen", "about": "These values are gathered from the members' own records, and the series may have further members that aren't given here. A pair of members is compared in the methods that have both. The methods disagree on it if two put it in opposite orders, each by more than any stated margin, and it's otherwise too close to tell if one is within that margin. Signs are counted likewise. A percentage is null where the mean size is within the margin. Agreement between methods doesn't show that they're right.", "quantities": [{"quantity": "adsorption energy, in eV", "methods_and_checks": ["Plane-wave PAW DFT, with one adsorbate in a periodic slab's cell. A learned potential proposed the poses, r²SCAN+rVV10 relaxed the best, and the other functionals took its lowest structure, which they relaxed again on metals and left as it was elsewhere, so another form may be lower in them. Each value is for the lowest structure found in which the adsorbate stays whole, counted from the clean slab and the free adsorbate, and is negative for binding. A member that reacted in every start, or in effect in its lowest structure, is missing. Reactions weren't searched for and no barrier was calculated, so a member with no remark on a lower product may be only metastable too. Members can also differ in their cell, as each one's coverage shows, and unlike surfaces in their slab's thickness and in how fully they're ended. The methods beyond DFT are single points on r²SCAN+rVV10's structures. The RPA takes the whole slab and PBEsol's orbitals, and rSE adds renormalised single excitations. A CCSD(T)-corrected value is RPA+rSE's on the slab, or failing that r²SCAN+rVV10's, plus CCSD(T)'s difference from it on a capped cluster."], "members": [{"member": "HF", "note": "0.8 per nm²; F bonded to the surface's Zr at 2.28 Å, hydrogen-bonded; counted from a metastable form of the clean slab; in r²SCAN+rVV10 its class is unchecked against measurements; in RPA+rSE its class is unchecked against measurements", "RPA+rSE": -0.72, "RPA": -0.57, "r²SCAN+rVV10": -0.78, "rev-vdW-DF2": -0.6, "RPBE-D3": -0.3, "HSE06-D3": -0.65, "ωB97M-V": -0.72}, {"member": "HCl", "note": "0.8 per nm²; Cl bonded to the surface's Zr at 3.04 Å, hydrogen-bonded, with 1 Zr–F bond of the slab opened; counted from a metastable form of the clean slab; in r²SCAN+rVV10 its class is unchecked against measurements; in RPA+rSE its class is unchecked against measurements", "RPA+rSE": -0.36, "RPA": -0.3, "r²SCAN+rVV10": -0.39, "rev-vdW-DF2": -0.31, "RPBE-D3": -0.18, "HSE06-D3": -0.45, "ωB97M-V": -0.38}], "agreement": {"margin": 0.05, "all methods": {"on_each_member's_sign": {"agree": 2, "disagree": 0}, "on_each_pair's_order": {"agree": 1, "disagree": 0}}, "RPA against RPA+rSE": {"on_each_member's_sign": {"agree": 2, "disagree": 0}, "on_each_pair's_order": {"agree": 1, "disagree": 0}, "mean_difference": 0.105, "mean_absolute_difference_as_percent_of_the_mean_size": 19.4, "mean_absolute_difference_in_changes_between_members_as_percent_of_their_mean_size": 25.0}, "r²SCAN+rVV10 against RPA+rSE": {"on_each_member's_sign": {"agree": 2, "disagree": 0}, "on_each_pair's_order": {"agree": 1, "disagree": 0}, "mean_difference": -0.045, "mean_absolute_difference_as_percent_of_the_mean_size": 8.3, "mean_absolute_difference_in_changes_between_members_as_percent_of_their_mean_size": 8.3}, "rev-vdW-DF2 against RPA+rSE": {"on_each_member's_sign": {"agree": 2, "disagree": 0}, "on_each_pair's_order": {"agree": 1, "disagree": 0}, "mean_difference": 0.085, "mean_absolute_difference_as_percent_of_the_mean_size": 15.7, "mean_absolute_difference_in_changes_between_members_as_percent_of_their_mean_size": 19.4}, "RPBE-D3 against RPA+rSE": {"on_each_member's_sign": {"agree": 2, "disagree": 0}, "on_each_pair's_order": {"agree": 1, "disagree": 0}, "mean_difference": 0.3, "mean_absolute_difference_as_percent_of_the_mean_size": 55.6, "mean_absolute_difference_in_changes_between_members_as_percent_of_their_mean_size": 66.7}, "HSE06-D3 against RPA+rSE": {"on_each_member's_sign": {"agree": 2, "disagree": 0}, "on_each_pair's_order": {"agree": 1, "disagree": 0}, "mean_difference": -0.01, "mean_absolute_difference_as_percent_of_the_mean_size": 14.8, "mean_absolute_difference_in_changes_between_members_as_percent_of_their_mean_size": 44.4}, "ωB97M-V against RPA+rSE": {"on_each_member's_sign": {"agree": 2, "disagree": 0}, "on_each_pair's_order": {"agree": 1, "disagree": 0}, "mean_difference": -0.01, "mean_absolute_difference_as_percent_of_the_mean_size": 1.9, "mean_absolute_difference_in_changes_between_members_as_percent_of_their_mean_size": 5.6}}}]}